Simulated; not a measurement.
{"reaction": "IrF6 + SiHCl → Ir(SiHClF)F5", "what": "Insertion in the gas: SiHCl inserts into the Ir–F bond.", "about": "One reaction of two uncharged molecules in the gas. The first is a precursor for atomic layer or chemical vapour deposition, a fragment of one or the product of its earlier exchanges, and the other a co-reactant, etchant, by-product or radical that it may meet. Such reactions run where doses overlap, and are only analogues of those on a surface. The reaction was listed by rule, so the same pair may react faster in another way, and its molecules may never have been made. Each is taken as a monomer, though some, such as BH3 and many of Al's, dimerise. Formulas show which atoms are joined, and no multiple bonds.", "method": {"program": "PySCF 2.15.1, in Gaussian basis sets with density fitting. Elements beyond Kr have scalar-relativistic core potentials, and lighter ones no relativity.", "search": "The learned potential OrbMol-v2 searched each molecule's shapes, conformers and spins. It sought the path from random guesses with the bonds half made, and by drawing the free molecules together, and followed each saddle down on both sides. Isomers of one complex are taken to interconvert freely.", "structures": "The lowest few forms of each molecule and the lowest path's saddles were relaxed in ωB97X-D3(BJ), in def2-TZVP with def2-SVP on C and H. So were that path's intermediates, and the reactants' complex and the deepest one where the potential binds them by over 34 kJ/mol, in one whole spin. That functional also gave the harmonic vibrations (by finite differences), the dipoles, the Mayer bond orders and the Hirshfeld charges, whose free atoms are spherical, spin-restricted Hartree–Fock ones."}, "no_result": "No minimum was found in which Ir(SiHClF)F5 stays as it's written. In ωB97X-D3(BJ) the lowest of its 6 starts relaxed to a form in which a new F–Si bond has formed. So no path was sought.", "run_times": ["search over shapes, conformers and spins, with the learned potential OrbMol-v2, 3 runs (3 to 10 atoms): 14 to 67 s each on 4 vCPUs (AMD EPYC, Intel Xeon).", "ωB97X-D3(BJ) relaxations and vibrations, and single points in four functionals, in PySCF, 2 runs (7 to 10 atoms): 3,245 to 12,931 s each on 16 vCPUs (AMD EPYC).", "ωB97X-D3(BJ) relaxations and vibrations, and single points in four functionals, in PySCF (3 atoms): 33 s on 4 vCPUs (AMD EPYC)."]}